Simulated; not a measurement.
{"material": "R-3 NiTiO₃(0001) on Fm-3m PbSe(111)", "family": "junctions of semiconductors and insulators", "design": {"substrate": "PbSe", "film": "NiTiO3", "fit": 1}, "method": "One abrupt interface between two stoichiometric slabs in vacuum, at 0 K, with the film strained to the substrate. Indices are on the axes of each space group's standard setting. Each crystal was relaxed beforehand in r²SCAN+rVV10 in VASP. The learned potential PET-MAD ranked its faces and endings, and with D3 chose the arrangement, and but for magnetic metals and some other magnets set the film's thinning and inner displacements and each slab's far face, which DFT holds as they are. r²SCAN+rVV10 in our DFT code (PAW, 480 eV, dipole correction) relaxed up to 6 Å on each side of the interface, and the same atoms of each slab alone, for up to three pairs of endings. The values are those of the pair with the highest work of separation less the cost of its two cuts, which is the potential's less what the bare slabs gain in DFT. Band edges are those of the unstrained bulk crystals in HSE06, plus any spin–orbit shift, lined up by the atoms' potentials in each slab's middle, and followed to the interface along any field there. The spin–orbit shifts of PbSe are HSE06's own, on that build. They're how far the whole zone's edges move, against the mean potential, when the coupling is turned on.", "check_against_measurements": {"summary": "The valence offsets were compared with published measurements on 103 pairs, whatever face was measured, and the conduction offsets on 40, many of them derived from measured gaps. They were 0.91 and 0.93 eV off (root mean square). Half of the valence offsets were within 0.38 eV, but 19 missed by over 1 eV, and the worst by 3.9 eV. Sorted afterwards, those with a face that is said to be made neutral by a partly filled plane, or with a warning of a field, did no better than predicting no change, and those with a gap of over 6 eV were about 1.2 eV off. The work and the dipole are unchecked. About a fifth of the library was added after this comparison: most of its magnets, ordered alloys and semimetals, every crystal of over 24 atoms, and those with Pr, Nd or a noble gas.", "properties": {"valence offset": {"bar": "missed, with a mean error in a change of 0.92 eV, against a bar of 0.35 and 1.76 for predicting no change", "least_change_taken_as_resolved": "0.95 eV"}, "conduction offset": {"bar": "missed, with a mean error in a change of 0.70 eV, against a bar of 0.35 and 1.42 for predicting no change", "least_change_taken_as_resolved": "0.95 eV"}}}, "known_limit": "Our DFT code often warns that a k-mesh, which is shifted off Γ, lacks the crystal's symmetry. For 107 bulk crystals with that warning, the HSE06 gaps were within 0.1 eV of VASP's. Its effect on the slabs is untested.", "warnings": ["HSE06 can miss a magnet's gap by over 1 eV. It makes those of iron(III)'s and chromium(III)'s oxides too wide, and those of manganese(II)'s compounds too narrow.", "Nothing tests how far the two crystals would react in time, or whether this interface could be grown. Other faces, endings or oxygen contents can give very different values."], "caution": "Some of these results are doubtful; see the notes after them.", "substrate": {"formula": "PbSe", "space_group": "Fm-3m", "lattice_lengths_A": [6.145, 6.145, 6.145], "face": "(111)", "cells_in_the_ending": 2, "outer_planes_before_relaxing": "Pb, Se₂ at 1.8 Å", "on_the_relaxed_bare_face": "each element's outermost atom lies at a depth of 0.0 Å for Pb and 1.3 Å for Se", "hse06_gap_eV": 0.15, "r2scan_rvv10_gap_without_spin_orbit_coupling_eV": 0.57, "spin_orbit_coupling_included": true, "bare_ionisation_energy_eV": 4.08, "bare_electron_affinity_eV": 3.92}, "film": {"formula": "NiTiO3", "space_group": "R-3", "lattice_lengths_A": [5.018, 5.018, 13.658], "face": "(0001)", "cells_in_the_ending": 1, "outer_planes_before_relaxing": "Ni, O₃ at 0.9 Å, Ti at 1.7 Å, Ti at 2.4 Å", "on_the_relaxed_bare_face": "each element's outermost atom lies at a depth of 0.0 Å for Ni, 0.5 Å for O and 1.3 Å for Ti", "note": "The lattice lengths are the unstrained crystal's, and the bare levels the strained film's.", "hse06_gap_eV": 4.16, "r2scan_rvv10_gap_without_spin_orbit_coupling_eV": 2.34, "spin_orbit_coupling_included": false, "bare_ionisation_energy_eV": 7.24, "bare_electron_affinity_eV": 3.08}, "fit": "3 cells of NiTiO₃(0001) on 4 of PbSe(111), with [1-100] along [10-1], in 65.4 Å² and 176 atoms; the film is strained by +0.0% and +0.0% in the plane and +0.2% along its normal", "values": {"valence_offset_eV": -2.79, "conduction_offset_eV": 1.22, "work_of_separation_J_per_m2": 0.82, "shortest_distance_across_A": 2.44, "interface_dipole_eV": 0.37, "alignment": "straddling (type I), with the lower conduction edge in PbSe and the higher valence edge in PbSe"}, "standard_errors": {}, "definitions": {"valence_offset_eV": "The film's valence edge less the substrate's.", "conduction_offset_eV": "The film's conduction edge less the substrate's.", "work_of_separation_J_per_m2": "The energy to part the interface into two relaxed slabs, with the film still strained.", "shortest_distance_across_A": "The shortest distance between an atom of the substrate and one of the film.", "interface_dipole_eV": "How far joining raises the film's levels against the substrate's, from where a common vacuum level puts them."}, "search": ["the learned potential PET-MAD, with D3's dispersion, relaxed 32 placings, and has a work of separation of 0.85 J/m² for this one", "PbSe(111) is made neutral by a partly filled outer plane, and ends, before relaxing and in 2 cells of its face, in Pb, Se₂ at 1.8 Å", "NiTiO₃ ends, before relaxing and in one cell of its face, in Ni, O₃ at 0.9 Å, Ti at 1.7 Å, Ti at 2.4 Å", "the potential has no spin, and was given Mg in place of Ni"], "other_endings": [], "bonding": "shortest distance across 2.44 Å (Ni–Se, the film's atom first); contacts within 1.17 times their covalent radii and 0.7 Å of both atoms' shortest: Ni–Se 3.1 per nm² at 2.44 Å", "magnetism": ["bulk NiTiO₃ is antiferromagnetic, with 1.6 µB on Ni, which came lowest from 8 collinear starts in VASP's r²SCAN before it was relaxed, by 3 meV for each magnetic atom; longer and non-collinear orders weren't tried, and the real crystal's may differ", "in our DFT code's spheres, which differ from VASP's, its magnetic atoms nearest the interface have 1.5 to 1.6 µB on Ni, against 1.5 µB on Ni at the bare face; inside the slab they have 1.6 µB on Ni", "NiTiO₃'s cells are counted as magnetic ones, and its slab's moments needn't cancel", "with spins started as in the bulk, the joined cell has 0.0 µB, and its parts 0.0"], "moments_of_the_structures_atoms_bohr_magnetons": [0.0, -0.0, -0.0, 0.0, -0.0, -0.0, -0.0, 0.0, -0.0, 0.0, 0.0, 0.0, 0.0, 0.0, 0.0, 0.0, 0.0, 0.0, 0.0, 0.0, 0.0, 0.0, 0.01, 0.0, 0.01, 0.0, 0.01, 0.0, 0.0, -0.0, -0.0, 0.0, -0.0, -0.0, -0.0, 0.0, -0.0, 0.0, 0.0, 0.0, 0.0, 0.0, 0.0, 0.0, 0.0, 0.0, 0.0, 0.0, 0.0, 0.01, 0.0, 0.0, 0.0, 0.03, 0.03, 0.0, 1.54, 0.07, 0.07, 0.07, 0.01, -0.04, -0.07, -0.07, -0.07, -1.63, -1.62, -0.07, -0.07, -0.07, -0.04, 0.04, 0.07, 0.07, 0.07, 1.62, 1.62, 0.07, 0.07, 0.07, 0.04, -0.04, -0.07, -0.07, -0.07, -1.62, -1.62, -0.02, -0.08, -0.07, -0.03, 0.0, 0.05, 0.05, 0.05, 1.56, 1.54, 0.07, 0.07, 0.07, 0.01, -0.04, -0.07, -0.07, -0.07, -1.63, -1.62, -0.07, -0.07, -0.07, -0.04, 0.04, 0.07, 0.07, 0.07, 1.62, 1.62, 0.07, 0.07, 0.07, 0.05, -0.04, -0.07, -0.07, -0.07, -1.62, -1.62, -0.07, -0.07, -0.02, -0.04, 0.01, 0.05, 0.05, 0.05, 1.54, 1.54, 0.07, 0.07, 0.07, 0.01, -0.04, -0.07, -0.07, -0.07, -1.63, -1.62, -0.07, -0.07, -0.07, -0.04, 0.04, 0.07, 0.07, 0.07, 1.62, 1.62, 0.07, 0.07, 0.07, 0.05, -0.05, -0.08, -0.07, -0.08, -1.61, -1.59, -0.07, -0.02, -0.08, -0.04, 0.01, 0.03, 0.04, 0.05, 1.56], "structure": {"cell_A": [[-8.69, 0.0, 0.0], [4.345, -7.526, 0.0], [0.0, 0.0, 56.0]], "symbols": "Pb Se Se Pb Pb Se Se Pb Pb Se Se Pb Pb Se Se Pb Pb Se Se Pb Pb Se Se Pb Pb Se Se Pb Pb Se Se Pb Pb Se Se Pb Pb Se Se Pb Pb Se Se Pb Pb Se Se Pb Pb Se Se Pb Pb Se Se Pb Ni O O O Ti Ti O O O Ni Ni O O O Ti Ti O O O Ni Ni O O O Ti Ti O O O Ni Ni O O O Ti Ti O O O Ni Ni O O O Ti Ti O O O Ni Ni O O O Ti Ti O O O Ni Ni O O O Ti Ti O O O Ni Ni O O O Ti Ti O O O Ni Ni O O O Ti Ti O O O Ni Ni O O O Ti Ti O O O Ni Ni O O O Ti Ti O O O Ni Ni O O O Ti Ti O O O Ni", "substrate_atoms": 56, "positions_from_the_learned_potential_A": [[-0.1, -5.08, 6.64], [-2.11, -6.23, 8.14], [-0.09, -2.56, 8.02], [2.16, -3.78, 9.95], [-2.23, -3.79, 9.82], [0.05, -4.98, 11.71], [-4.4, -5.05, 11.64], [-2.17, -6.27, 13.45], [-0.0, -2.51, 13.45], [2.17, -3.76, 15.23], [-2.17, -3.76, 15.23], [-0.0, -5.02, 17.0], [-4.35, -5.02, 17.0], [-2.17, -6.27, 18.77], [-0.0, -2.51, 18.77], [2.17, -3.76, 20.55], [-2.17, -3.76, 20.55], [-0.0, -5.02, 22.32], [-4.35, -5.02, 22.32], [-2.17, -6.27, 24.1], [-0.0, -2.51, 24.1], [-6.51, -3.73, 25.77], [-2.12, -3.8, 25.86], [-0.04, -4.93, 27.58], [-4.38, -5.03, 27.65], [-2.2, -6.24, 29.2], [-0.03, -2.59, 29.36], [-2.23, -3.83, 30.82], [-2.28, -1.32, 6.64], [-4.28, -2.46, 8.14], [2.08, -6.32, 8.02], [-0.01, -0.01, 9.95], [-4.4, -0.03, 9.82], [-2.12, -1.22, 11.71], [-6.57, -1.28, 11.64], [-4.35, -2.51, 13.45], [2.17, -6.27, 13.45], [-0.0, -0.0, 15.23], [-4.35, -0.0, 15.23], [-2.17, -1.25, 17.0], [-6.52, -1.25, 17.0], [-4.35, -2.51, 18.77], [2.17, -6.27, 18.77], [-0.0, -0.0, 20.55], [-4.35, -0.0, 20.55], [-2.17, -1.25, 22.32], [-6.52, -1.25, 22.32], [-4.35, -2.51, 24.1], [2.17, -6.27, 24.1], [-4.37, -7.49, 25.92], [-4.39, -0.03, 25.77], [-2.03, -1.19, 27.84], [-6.56, -1.29, 27.66], [-4.46, -2.32, 29.71], [2.67, -6.47, 29.67], [0.15, -7.02, 30.86], [3.48, -7.3, 49.36], [-2.45, -3.82, 49.01], [-3.58, -6.41, 49.01], [-5.26, -4.14, 49.01], [-3.76, -4.79, 48.17], [-2.31, -7.3, 47.67], [-3.69, -3.23, 46.8], [-2.44, -5.63, 46.8], [-5.15, -5.51, 46.8], [3.48, -7.3, 45.84], [-3.76, -4.79, 45.31], [-0.92, -1.33, 44.37], [2.17, -6.47, 44.37], [-3.83, -6.57, 44.37], [2.03, -4.79, 43.57], [3.48, -7.3, 42.96], [-2.25, -0.73, 42.16], [-5.34, -5.62, 42.16], [-8.03, -0.5, 42.16], [-3.76, -4.79, 41.21], [-2.31, -7.3, 40.76], [-3.82, -6.34, 39.81], [-5.08, -3.96, 39.81], [-2.39, -4.07, 39.81], [3.48, -7.3, 39.01], [-3.76, -4.79, 38.4], [-5.15, -5.75, 37.6], [-8.24, -0.6, 37.6], [-2.24, -0.5, 37.6], [2.04, -4.8, 36.66], [3.49, -7.3, 36.12], [-2.29, -3.91, 35.1], [-3.6, -6.45, 35.17], [-5.29, -4.1, 35.17], [-3.78, -4.81, 34.28], [-2.35, -7.32, 33.75], [-3.66, -3.21, 33.0], [-2.43, -5.66, 32.95], [-5.13, -5.5, 32.97], [3.5, -7.26, 32.08], [-5.21, -2.28, 49.36], [1.9, -6.33, 49.01], [-3.58, -1.4, 49.01], [-0.92, -6.64, 49.01], [0.58, -7.3, 48.17], [-2.31, -2.28, 47.67], [0.66, -5.74, 46.8], [-2.44, -0.61, 46.8], [-5.15, -0.49, 46.8], [-5.21, -2.28, 45.84], [0.58, -7.3, 45.31], [-5.27, -3.83, 44.37], [-6.52, -1.45, 44.37], [-3.83, -1.56, 44.37], [-2.31, -7.3, 43.57], [-5.21, -2.28, 42.96], [-6.6, -3.24, 42.16], [-5.34, -0.6, 42.16], [-3.69, -3.01, 42.16], [0.59, -7.3, 41.21], [-2.31, -2.28, 40.76], [-3.82, -1.33, 39.81], [-0.73, -6.47, 39.81], [1.96, -6.57, 39.81], [-5.21, -2.28, 39.01], [0.58, -7.3, 38.4], [-5.15, -0.73, 37.6], [-3.89, -3.11, 37.6], [-6.58, -3.01, 37.6], [-2.32, -7.3, 36.65], [-5.22, -2.28, 36.12], [1.95, -6.34, 35.18], [-3.6, -1.43, 35.19], [-0.91, -6.47, 35.08], [0.62, -7.3, 34.31], [-2.31, -2.21, 33.81], [0.68, -5.76, 32.96], [-2.45, -0.6, 32.92], [-5.17, -0.53, 32.97], [-5.24, -2.36, 32.22], [-0.86, -4.79, 49.36], [-6.79, -1.31, 49.01], [0.77, -3.91, 49.01], [-0.92, -1.63, 49.01], [0.58, -2.28, 48.17], [2.03, -4.79, 47.67], [-8.04, -0.72, 46.8], [-6.79, -3.12, 46.8], [-0.8, -3.0, 46.8], [-0.86, -4.79, 45.84], [0.58, -2.28, 45.31], [-0.92, -6.34, 44.37], [-2.18, -3.96, 44.37], [0.51, -4.07, 44.37], [-2.31, -2.28, 43.57], [-0.86, -4.79, 42.96], [-2.25, -5.75, 42.16], [-1.0, -3.11, 42.16], [0.66, -5.51, 42.16], [0.59, -2.28, 41.21], [2.03, -4.79, 40.76], [0.53, -3.83, 39.81], [-0.73, -1.45, 39.81], [-6.73, -1.56, 39.81], [-0.86, -4.79, 39.01], [0.58, -2.28, 38.4], [-0.8, -3.24, 37.6], [0.45, -5.62, 37.6], [-2.24, -5.51, 37.6], [-2.31, -2.27, 36.67], [-0.86, -4.78, 36.28], [-6.75, -1.31, 35.15], [0.6, -4.0, 35.07], [-0.93, -1.58, 35.16], [0.59, -2.24, 34.23], [2.07, -4.79, 33.76], [-8.05, -0.7, 32.93], [-6.8, -3.15, 32.99], [-0.87, -2.96, 32.95], [-0.85, -4.78, 33.7]], "relaxed_positions_A": [[-0.1, -5.08, 6.64], [-2.11, -6.23, 8.14], [-0.09, -2.56, 8.02], [2.16, -3.78, 9.95], [-2.23, -3.79, 9.82], [0.05, -4.98, 11.71], [-4.4, -5.05, 11.64], [-2.17, -6.27, 13.45], [0.0, -2.51, 13.45], [2.17, -3.76, 15.23], [-2.17, -3.76, 15.23], [0.0, -5.02, 17.0], [-4.35, -5.02, 17.0], [-2.17, -6.27, 18.77], [0.0, -2.51, 18.77], [2.17, -3.76, 20.55], [-2.17, -3.76, 20.55], [0.0, -5.02, 22.32], [-4.35, -5.02, 22.32], [-2.17, -6.27, 24.1], [0.0, -2.51, 24.1], [-6.51, -3.74, 25.78], [-2.14, -3.78, 25.94], [-0.05, -4.93, 27.57], [-4.36, -5.04, 27.65], [-2.21, -6.28, 29.19], [0.02, -2.59, 29.37], [-2.15, -3.87, 30.84], [-2.28, -1.32, 6.64], [-4.28, -2.46, 8.14], [2.08, -6.32, 8.02], [-0.01, -0.01, 9.95], [-4.4, -0.03, 9.82], [-2.12, -1.22, 11.71], [-6.57, -1.28, 11.64], [-4.35, -2.51, 13.45], [2.17, -6.27, 13.45], [0.0, 0.0, 15.23], [-4.35, 0.0, 15.23], [-2.17, -1.25, 17.0], [-6.52, -1.25, 17.0], [-4.35, -2.51, 18.77], [2.17, -6.27, 18.77], [0.0, 0.0, 20.55], [-4.35, 0.0, 20.55], [-2.17, -1.25, 22.32], [-6.52, -1.25, 22.32], [-4.35, -2.51, 24.1], [2.17, -6.27, 24.1], [-4.36, -7.49, 25.98], [-4.37, -0.04, 25.81], [-1.99, -1.18, 27.9], [-6.51, -1.29, 27.64], [-4.43, -2.34, 29.81], [2.72, -6.46, 29.84], [0.14, -7.04, 30.87], [3.47, -7.3, 49.28], [-2.45, -3.82, 48.92], [-3.59, -6.41, 48.93], [-5.27, -4.13, 48.93], [-3.77, -4.79, 48.09], [-2.32, -7.3, 47.59], [-3.7, -3.23, 46.72], [-2.45, -5.63, 46.72], [-5.15, -5.51, 46.72], [3.48, -7.3, 45.75], [-3.77, -4.79, 45.23], [-0.93, -1.32, 44.29], [2.16, -6.47, 44.29], [-3.84, -6.57, 44.29], [2.03, -4.79, 43.49], [3.48, -7.3, 42.88], [-2.26, -0.73, 42.08], [-5.35, -5.62, 42.08], [-8.04, -0.5, 42.08], [-3.77, -4.79, 41.13], [-2.32, -7.3, 40.68], [-3.83, -6.34, 39.73], [-5.08, -3.96, 39.73], [-2.39, -4.06, 39.73], [3.48, -7.3, 38.93], [-3.77, -4.79, 38.32], [-5.15, -5.74, 37.52], [-8.24, -0.6, 37.51], [-2.24, -0.5, 37.52], [2.03, -4.79, 36.54], [3.48, -7.3, 36.11], [-2.32, -3.88, 35.11], [-3.62, -6.45, 35.16], [-5.3, -4.08, 35.15], [-3.81, -4.82, 34.24], [-2.36, -7.32, 33.72], [-3.69, -3.19, 32.99], [-2.43, -5.64, 32.95], [-5.15, -5.54, 32.97], [3.49, -7.25, 32.02], [-5.22, -2.28, 49.28], [1.89, -6.33, 48.92], [-3.59, -1.4, 48.93], [-0.92, -6.64, 48.93], [0.58, -7.3, 48.09], [-2.32, -2.28, 47.59], [0.65, -5.74, 46.72], [-2.45, -0.61, 46.72], [-5.15, -0.49, 46.72], [-5.21, -2.28, 45.75], [0.58, -7.3, 45.23], [-5.27, -3.83, 44.29], [-6.53, -1.45, 44.29], [-3.84, -1.56, 44.29], [-2.32, -7.3, 43.49], [-5.21, -2.28, 42.88], [-6.6, -3.23, 42.08], [-5.35, -0.6, 42.08], [-3.69, -3.0, 42.08], [0.58, -7.3, 41.13], [-2.32, -2.28, 40.68], [-3.83, -1.32, 39.73], [-0.74, -6.47, 39.73], [1.95, -6.57, 39.73], [-5.21, -2.28, 38.93], [0.58, -7.3, 38.32], [-5.15, -0.73, 37.52], [-3.9, -3.11, 37.51], [-6.59, -3.0, 37.52], [-2.33, -7.29, 36.54], [-5.22, -2.28, 36.1], [1.96, -6.34, 35.17], [-3.62, -1.44, 35.17], [-0.93, -6.5, 35.1], [0.63, -7.3, 34.28], [-2.32, -2.21, 33.79], [0.64, -5.74, 32.96], [-2.43, -0.58, 32.93], [-5.18, -0.57, 32.97], [-5.23, -2.37, 32.12], [-0.87, -4.79, 49.28], [-6.8, -1.31, 48.92], [0.76, -3.9, 48.93], [-0.92, -1.63, 48.93], [0.58, -2.28, 48.09], [2.03, -4.79, 47.59], [-8.04, -0.72, 46.72], [-6.79, -3.12, 46.72], [-0.81, -3.0, 46.72], [-0.87, -4.79, 45.75], [0.58, -2.28, 45.23], [-0.93, -6.34, 44.29], [-2.18, -3.96, 44.29], [0.51, -4.06, 44.29], [-2.32, -2.28, 43.49], [-0.87, -4.79, 42.88], [-2.26, -5.74, 42.08], [-1.0, -3.11, 42.08], [0.65, -5.51, 42.08], [0.58, -2.28, 41.13], [2.03, -4.79, 40.68], [0.52, -3.83, 39.73], [-0.74, -1.45, 39.73], [-6.74, -1.56, 39.73], [-0.87, -4.79, 38.93], [0.58, -2.28, 38.32], [-0.81, -3.23, 37.52], [0.45, -5.62, 37.51], [-2.24, -5.51, 37.52], [-2.31, -2.28, 36.55], [-0.87, -4.78, 36.26], [-6.75, -1.31, 35.14], [0.63, -3.98, 35.09], [-0.94, -1.56, 35.16], [0.58, -2.23, 34.2], [2.06, -4.78, 33.73], [-8.11, -0.67, 32.96], [-6.76, -3.1, 33.0], [-0.85, -2.99, 32.97], [-0.86, -4.78, 33.81]], "largest_force_eV_per_A": 0.046}, "notes_on_the_results": {"warnings": ["PbSe's bare levels, and so the dipole, are those of its partly filled plane, and may be far from a real surface's. So may the line-up, where the crystals hardly bond.", "Spin–orbit coupling may close or invert PbSe's gap, so its edges may be out by a few tenths of an eV.", "The slab of NiTiO₃ carries a field, by which its levels are put 0.16 eV lower at the interface than in its middle. The values are less sure for that.", "The joined cell has rearranged, moving an atom of Ni in NiTiO₃ by 1.8 Å, and another search could end elsewhere.", "Alone, the slab of NiTiO₃ has rearranged, moving an atom of Ni by 1.7 Å, much as in the joined cell. Its bare levels are that slab's, and the work is measured against it.", "The comparison with measurements had no search of the whole zone, and took every spin–orbit shift from r²SCAN, so it doesn't test how the edges of PbSe are found here."]}, "run_times": ["structure search with the learned potential PET-MAD and D3 (176 atoms): 345 s on 16 vCPUs (AMD EPYC).", "r²SCAN+rVV10 potentials and edges of a bulk crystal in our DFT code, 2 runs (2 to 20 atoms): 4 to 50 s each on 16 vCPUs (AMD EPYC, Intel Xeon).", "HSE06 band edges of a bulk crystal in our DFT code (2 atoms): 6 s on 16 vCPUs (AMD EPYC).", "HSE06 band edges of a bulk crystal in our DFT code (20 atoms): 26 s on 60 vCPUs (Intel Xeon).", "r²SCAN+rVV10 relaxation of a slab in our DFT code, 3 runs (56 to 176 atoms): 58 to 1,905 s each on 16 vCPUs (AMD EPYC).", "r²SCAN+rVV10 single point of a slab in our DFT code (176 atoms): 940 s on 60 vCPUs (Intel Xeon).", "r²SCAN+rVV10 single point of a slab in our DFT code, 2 runs (56 to 120 atoms): 63 to 282 s each on 16 vCPUs (AMD EPYC).", "HSE06 band edges of PbSe, at listed points and over the zone, in our DFT code (2 atoms): 9 s on 16 vCPUs (Intel Xeon).", "HSE06 band edges of PbSe over the zone, without and with spin–orbit coupling, each started from r²SCAN, in our DFT code (2 atoms): 41 s on 16 vCPUs (Intel Xeon).", "HSE06 band edges of NiTiO₃, at listed points and over the zone, in our DFT code (20 atoms): 36 s on 16 vCPUs (AMD EPYC)."]}